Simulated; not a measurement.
{"series": "Diffusion of Si in place of Hf, with one Hf vacancy, at charge -4, along grain boundaries of HfO2 (monoclinic)", "what_changes": "the boundary", "about": "These values are gathered from the members' own records, and the series may have further members that aren't given here. A pair of members is compared in the methods that have both. The methods disagree on it if two put it in opposite orders, each by more than any stated margin, and it's otherwise too close to tell if one is within that margin. Signs are counted likewise. A percentage is null where the mean size is within the margin. Agreement between methods doesn't show that they're right.", "quantities": [{"quantity": "migration barrier in the easiest direction, in eV", "methods_and_checks": ["r²SCAN forms and saddles in the DFT code, from a learned potential's search, with the other methods as single points on those structures, scaled to their own lattices. They're at 0 K, with one defect in a small periodic cell. Each migration barrier counts from the lowest state in its own cell, so a boundary that binds the mover can have a higher one than the crystal and still carry more. A migration barrier leaves out the cost of forming the defect. A charged cell has no correction for its images. No antisites were sought. DD-PBE0 is a dielectric-dependent hybrid, whose share of exact exchange, 0.22, is one over r²SCAN's electronic permittivity of the host. This sort missed its lab check, of migration barriers in oxides. The mean error of r²SCAN was 2.69 eV for 6 measured activation energies, none in HfO₂ (75% of their size, with all of ours too low). Differences between movers in one oxide were off by 2.33 eV, or 166% of their measured size. A measured one can include the cost of forming the defect, which a migration barrier doesn't."], "members": [{"member": "(100) twin boundary", "r²SCAN": 3.27, "HSE06": 3.36, "DD-PBE0": 3.34, "PBEsol": 2.89}, {"member": "(001) twin boundary", "r²SCAN": 4.42, "HSE06": 4.38, "DD-PBE0": 4.36, "PBEsol": 4.15}, {"member": "(110) twin boundary", "r²SCAN": 4.14, "HSE06": 4.2, "DD-PBE0": 4.18, "PBEsol": 3.95}, {"member": "(101) twin boundary", "r²SCAN": 5.32, "HSE06": 5.44, "DD-PBE0": 5.39, "PBEsol": 5.07}, {"member": "(011) twin boundary", "note": "For Si in place of Hf, with one Hf vacancy, at the boundary: the two grains differ in potential, which draws its charge to one side, and which a real boundary's space charge would partly screen.", "r²SCAN": 4.31, "HSE06": 4.44, "DD-PBE0": 4.4, "PBEsol": 3.96}, {"member": "(-111) twin boundary", "note": "For Si in place of Hf, with one Hf vacancy, at the boundary: the two grains differ in potential, which draws its charge to one side, and which a real boundary's space charge would partly screen.", "r²SCAN": 4.42, "HSE06": 4.4, "DD-PBE0": 4.37, "PBEsol": 4.21}, {"member": "(111) twin boundary", "note": "For Si in place of Hf, with one Hf vacancy, at the boundary: the two grains differ in potential, which draws its charge to one side, and which a real boundary's space charge would partly screen.", "r²SCAN": 4.77, "HSE06": 4.86, "DD-PBE0": 4.82, "PBEsol": 4.62}], "agreement": {"margin": 0.05, "all methods": {"on_each_member's_sign": {"agree": 7, "disagree": 0}, "on_each_pair's_order": {"agree": 17, "disagree": 1, "too_close_to_tell": 3}}, "HSE06 against r²SCAN": {"on_each_member's_sign": {"agree": 7, "disagree": 0}, "on_each_pair's_order": {"agree": 18, "disagree": 1, "too_close_to_tell": 2}, "mean_difference": 0.0614, "mean_absolute_difference_as_percent_of_the_mean_size": 1.8, "mean_absolute_difference_in_changes_between_members_as_percent_of_their_mean_size": 10.9}, "DD-PBE0 against r²SCAN": {"on_each_member's_sign": {"agree": 7, "disagree": 0}, "on_each_pair's_order": {"agree": 18, "disagree": 0, "too_close_to_tell": 3}, "mean_difference": 0.03, "mean_absolute_difference_as_percent_of_the_mean_size": 1.4, "mean_absolute_difference_in_changes_between_members_as_percent_of_their_mean_size": 9.6}, "PBEsol against r²SCAN": {"on_each_member's_sign": {"agree": 7, "disagree": 0}, "on_each_pair's_order": {"agree": 19, "disagree": 0, "too_close_to_tell": 2}, "mean_difference": -0.257, "mean_absolute_difference_as_percent_of_the_mean_size": 5.9, "mean_absolute_difference_in_changes_between_members_as_percent_of_their_mean_size": 14.2}}}, {"quantity": "migration barrier in the easiest direction less the perfect crystal's, in eV", "methods_and_checks": ["r²SCAN forms and saddles in the DFT code, from a learned potential's search, with the other methods as single points on those structures, scaled to their own lattices. They're at 0 K, with one defect in a small periodic cell. Each migration barrier counts from the lowest state in its own cell, so a boundary that binds the mover can have a higher one than the crystal and still carry more. A migration barrier leaves out the cost of forming the defect. A charged cell has no correction for its images. No antisites were sought. DD-PBE0 is a dielectric-dependent hybrid, whose share of exact exchange, 0.22, is one over r²SCAN's electronic permittivity of the host. This sort missed its lab check, of migration barriers in oxides. The mean error of r²SCAN was 2.69 eV for 6 measured activation energies, none in HfO₂ (75% of their size, with all of ours too low). Differences between movers in one oxide were off by 2.33 eV, or 166% of their measured size. A measured one can include the cost of forming the defect, which a migration barrier doesn't."], "members": [{"member": "(100) twin boundary", "r²SCAN": 0.06, "HSE06": 0.0, "DD-PBE0": 0.01, "PBEsol": -0.18}, {"member": "(001) twin boundary", "r²SCAN": 1.22, "HSE06": 1.03, "DD-PBE0": 1.04, "PBEsol": 1.08}, {"member": "(110) twin boundary", "r²SCAN": 0.94, "HSE06": 0.85, "DD-PBE0": 0.86, "PBEsol": 0.87}, {"member": "(101) twin boundary", "r²SCAN": 2.11, "HSE06": 2.08, "DD-PBE0": 2.07, "PBEsol": 1.99}, {"member": "(011) twin boundary", "note": "For Si in place of Hf, with one Hf vacancy, at the boundary: the two grains differ in potential, which draws its charge to one side, and which a real boundary's space charge would partly screen.", "r²SCAN": 1.11, "HSE06": 1.08, "DD-PBE0": 1.08, "PBEsol": 0.88}, {"member": "(-111) twin boundary", "note": "For Si in place of Hf, with one Hf vacancy, at the boundary: the two grains differ in potential, which draws its charge to one side, and which a real boundary's space charge would partly screen.", "r²SCAN": 1.21, "HSE06": 1.04, "DD-PBE0": 1.05, "PBEsol": 1.13}, {"member": "(111) twin boundary", "note": "For Si in place of Hf, with one Hf vacancy, at the boundary: the two grains differ in potential, which draws its charge to one side, and which a real boundary's space charge would partly screen.", "r²SCAN": 1.56, "HSE06": 1.51, "DD-PBE0": 1.5, "PBEsol": 1.55}], "agreement": {"margin": 0.05, "all methods": {"on_each_member's_sign": {"agree": 6, "disagree": 1}, "on_each_pair's_order": {"agree": 17, "disagree": 0, "too_close_to_tell": 4}}, "HSE06 against r²SCAN": {"on_each_member's_sign": {"agree": 6, "disagree": 0, "too_close_to_tell": 1}, "on_each_pair's_order": {"agree": 18, "disagree": 0, "too_close_to_tell": 3}, "mean_difference": -0.0886, "mean_absolute_difference_as_percent_of_the_mean_size": 7.6, "mean_absolute_difference_in_changes_between_members_as_percent_of_their_mean_size": 10.7}, "DD-PBE0 against r²SCAN": {"on_each_member's_sign": {"agree": 6, "disagree": 0, "too_close_to_tell": 1}, "on_each_pair's_order": {"agree": 18, "disagree": 0, "too_close_to_tell": 3}, "mean_difference": -0.0857, "mean_absolute_difference_as_percent_of_the_mean_size": 7.3, "mean_absolute_difference_in_changes_between_members_as_percent_of_their_mean_size": 9.6}, "PBEsol against r²SCAN": {"on_each_member's_sign": {"agree": 6, "disagree": 1}, "on_each_pair's_order": {"agree": 19, "disagree": 0, "too_close_to_tell": 2}, "mean_difference": -0.127, "mean_absolute_difference_as_percent_of_the_mean_size": 10.8, "mean_absolute_difference_in_changes_between_members_as_percent_of_their_mean_size": 14.3}}}]}